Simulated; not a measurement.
{"series": "Adsorption of compounds of Co on Si(111), with one H on each top Si atom", "what_changes": "the ligands", "about": "These values are gathered from the members' own records, and the series may have further members that aren't given here. A pair of members is compared in the methods that have both. The methods disagree on it if two put it in opposite orders, each by more than any stated margin, and it's otherwise too close to tell if one is within that margin. Signs are counted likewise. A percentage is null where the mean size is within the margin. Agreement between methods doesn't show that they're right.", "quantities": [{"quantity": "adsorption energy, in eV", "methods_and_checks": ["Plane-wave PAW DFT, with one adsorbate in a periodic slab's cell. A learned potential proposed the poses, r²SCAN+rVV10 relaxed the best, and the other functionals took its lowest structure, which they relaxed again on metals and left as it was elsewhere, so another form may be lower in them. Each value is for the lowest structure found in which the adsorbate stays whole, counted from the clean slab and the free adsorbate, and is negative for binding. A member that reacted in every start, or in effect in its lowest structure, is missing. Reactions weren't searched for and no barrier was calculated, so a member with no remark on a lower product may be only metastable too. Members can also differ in their cell, as each one's coverage shows, and unlike surfaces in their slab's thickness and in how fully they're ended."], "members": [{"member": "Co(CO)3(NO)", "note": "0.9 per nm²; no bond to the surface; its class is unchecked against measurements", "r²SCAN+rVV10": -0.28, "rev-vdW-DF2": -0.27, "RPBE-D3": -0.28, "HSE06-D3": -0.38, "ωB97M-V": -0.34}, {"member": "CoCp(CO)2", "note": "0.9 per nm²; no bond to the surface; its class is unchecked against measurements", "r²SCAN+rVV10": -0.38, "rev-vdW-DF2": -0.37, "RPBE-D3": -0.38, "HSE06-D3": -0.49, "ωB97M-V": -0.45}, {"member": "CoCp2", "note": "0.9 per nm²; no bond to the surface; its class is unchecked against measurements; its own record has a doubt", "r²SCAN+rVV10": -0.4, "rev-vdW-DF2": -0.46, "RPBE-D3": -0.46, "HSE06-D3": -0.47}], "agreement": {"margin": 0.05, "all methods": {"on_each_member's_sign": {"agree": 3, "disagree": 0}, "on_each_pair's_order": {"agree": 2, "disagree": 0, "too_close_to_tell": 1}}, "rev-vdW-DF2 against r²SCAN+rVV10": {"on_each_member's_sign": {"agree": 3, "disagree": 0}, "on_each_pair's_order": {"agree": 2, "disagree": 0, "too_close_to_tell": 1}, "mean_difference": -0.0133, "mean_absolute_difference_as_percent_of_the_mean_size": 7.5, "mean_absolute_difference_in_changes_between_members_as_percent_of_their_mean_size": 58.3}, "RPBE-D3 against r²SCAN+rVV10": {"on_each_member's_sign": {"agree": 3, "disagree": 0}, "on_each_pair's_order": {"agree": 2, "disagree": 0, "too_close_to_tell": 1}, "mean_difference": -0.02, "mean_absolute_difference_as_percent_of_the_mean_size": 5.7, "mean_absolute_difference_in_changes_between_members_as_percent_of_their_mean_size": 50.0}, "HSE06-D3 against r²SCAN+rVV10": {"on_each_member's_sign": {"agree": 3, "disagree": 0}, "on_each_pair's_order": {"agree": 2, "disagree": 0, "too_close_to_tell": 1}, "mean_difference": -0.0933, "mean_absolute_difference_as_percent_of_the_mean_size": 26.4, "mean_absolute_difference_in_changes_between_members_as_percent_of_their_mean_size": 33.3}, "ωB97M-V against r²SCAN+rVV10": {"on_each_member's_sign": {"agree": 2, "disagree": 0}, "on_each_pair's_order": {"agree": 1, "disagree": 0}, "mean_difference": -0.065, "mean_absolute_difference_as_percent_of_the_mean_size": 19.7, "mean_absolute_difference_in_changes_between_members_as_percent_of_their_mean_size": 10.0}}}]}